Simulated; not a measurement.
{"formula": "OsOCl4", "space_group": "I4/m", "property": "magnetic ground state among collinear orders", "method": {"name": "r²SCAN+rVV10", "program": "dft", "known_error": "On oxides and halides that come out as metals without a U in our tests, it told rightly whether a magnet has a net moment or is an antiferromagnet in 25 of 44, and gave moments to 32 of 38 that have no magnetic order. Its competing phases and elements may have used any of our builds. Put on one zero, their energies agreed within 0.13 meV per atom in nine of ten, but about one magnetic run in fifty ended in another state."}, "notes": ["The moments are spins alone, and a site's is that within a sphere whose radius is about 0.4 of its atom's shortest bond. That holds only a third to three quarters of a 4d or 5d ion's spin.", "The values with spin–orbit coupling rest on a further run, with no atom moved and the spins started along c. All the others leave it out.", "Without a U, r²SCAN+rVV10 can turn an insulating oxide or halide with moments into a metal.", "The magnetic orders were compared without spin–orbit coupling, which is strong on Os, and can change which is lowest.", "r²SCAN+rVV10 can give a metal moments that are too large, or that the real one lacks, and can choose the wrong order."], "caution": "Some of these results are doubtful; see the notes after them.", "values": {"magnetic_order": "antiferromagnetic", "kind_of_order_is_decided_in_this_method": true, "net_moment_μB_per_formula_unit": 0.0, "site_moments_μB": {"Os": [0.58, -0.58], "Cl": [0.14, -0.14]}, "with_spin_orbit": {"sizes_of_spin_moments_μB": {"Os": 0.54}}, "without_it_on_the_same_k_points": {"sizes_of_spin_moments_μB": {"Os": 0.58}}, "list_of_orders": [{"order": "the ground state's order (spins opposed in none of the Os–Os pairs at 3.67 Å and all at 6.26 Å)", "energy_meV_per_magnetic_atom": -23}, {"order": "spins opposed in none of the Os–Os pairs at 3.67 Å and 3/4 at 6.26 Å", "energy_meV_per_magnetic_atom": -17.9}, {"order": "spins opposed in none of the Os–Os pairs at 3.67 Å and half at 6.26 Å", "energy_meV_per_magnetic_atom": -12.9}, {"order": "parallel spins", "energy_meV_per_magnetic_atom": 0}, {"order": "spins opposed in all of the Os–Os pairs at 3.67 Å and half at 6.26 Å (0.4 μB on Os)", "energy_meV_per_magnetic_atom": 63}]}, "structure": {"cell": {"a": 8.405, "c": 3.668}, "sites": [["Os", "2a", 0, 0, 0], ["O", "2b", 0, 0, 0.5], ["Cl", "8h", 0.0703, 0.2638, 0]], "relaxed_in": "r²SCAN+rVV10", "starting_structure": "a guess, made by putting other elements into another crystal's structure, and relaxing or resizing it with learned potentials"}, "ground_state": {"method": "r²SCAN+rVV10", "program": "dft", "energy_above_hull_meV_per_atom": 0}, "notes_on_the_results": {"notes": ["By their coarse meshes of k-points, the list's energies can be several meV off.", "Spins are parallel out to 3.67 Å, and opposed in all of the Os–Os pairs at 6.22 Å and in none at 7.34 Å. The spins form alternating (100) layers, 4.2 Å apart. The pairs that O bridges at over 140° are Os–O–Os at 3.67 Å (180°), all parallel.", "This is the lowest state found from eight collinear starts. The list's distances and energies, per Os, are from rougher runs with fewer k-points, on the structure relaxed from parallel spins. With the two compared states relaxed and with the full k-points, this state lies 28 meV per Os below parallel spins. The list leaves out further states, from +8.7 up.", "Spin–orbit coupling takes the ground state's density of states at the Fermi level from 0.11 to 0.16 per eV per atom."]}}